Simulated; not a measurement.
{"series": "Single impacts of Ar at 75 eV on a rearranged form of bare β-Si₃N₄(0001), along the normal", "what_changes": "the aim", "about": "These values are gathered from the members' own records, and the series may have further members that aren't given here. A pair of members is compared in the methods that have both. The methods disagree on it if two put it in opposite orders, each by more than any stated margin, and it's otherwise too close to tell if one is within that margin. Signs are counted likewise. A percentage is null where the mean size is within the margin. Agreement between methods doesn't show that they're right.", "quantities": [{"quantity": "the share of its energy that the projectile takes away, in %", "methods_and_checks": ["Each value is from one trajectory of a neutral atom into a slab at rest, by Born–Oppenheimer dynamics in VASP in the functional that is named. It hasn't been checked against measurements. The periodic cells are small, which can change what leaves and the damage. Such cells were tested against much larger ones with Ar, on a learned potential. Where either cell lost an atom off its top, both lost as many in about 70%. The counts of broken bonds differed by 28% of their mean. Bonds are judged by distance."], "members": [{"member": "a point 0.1 Å from the highest Si atom", "note": "In r²SCAN: The Ar is reflected, and keeps 1.77 eV (2.4% of its energy). Nothing else leaves within 278 fs. The impact reaches the slab's back, so the slab wasn't relaxed. Its own record lists a doubt.", "r²SCAN": 2.4}, {"member": "a point 0.1 Å from the highest atom, which is N", "note": "In r²SCAN: The Ar is reflected, and keeps 5.72 eV (7.6% of its energy). Knocked out through the back: N. The impact reaches the slab's back, so the slab wasn't relaxed. Its own record lists a doubt.", "r²SCAN": 7.6}, {"member": "a point 0.1 Å from the middle of the widest gap between the top atoms", "note": "In r²SCAN: The Ar is reflected, and keeps 4.66 eV (6.2% of its energy). Nothing else leaves within 364 fs. The impact reaches the slab's back, so the slab wasn't relaxed. Its own record lists a doubt.", "r²SCAN": 6.2}, {"member": "point 1 of an evenly scattered sequence", "note": "In r²SCAN: The Ar is reflected, and keeps 6.79 eV (9.0% of its energy). Nothing else leaves within 369 fs. The impact reaches the slab's back, so the slab wasn't relaxed. Its own record lists a doubt.", "r²SCAN": 9.0}]}, {"quantity": "the projectile's greatest depth beneath the host's highest atom, in Å", "methods_and_checks": ["Each value is from one trajectory of a neutral atom into a slab at rest, by Born–Oppenheimer dynamics in VASP in the functional that is named. It hasn't been checked against measurements."], "members": [{"member": "a point 0.1 Å from the highest Si atom", "note": "Its own record lists a doubt.", "r²SCAN": -0.18}, {"member": "a point 0.1 Å from the highest atom, which is N", "note": "Its own record lists a doubt.", "r²SCAN": 2.23}, {"member": "a point 0.1 Å from the middle of the widest gap between the top atoms", "note": "Its own record lists a doubt.", "r²SCAN": 4.73}, {"member": "point 1 of an evenly scattered sequence", "note": "Its own record lists a doubt.", "r²SCAN": 1.72}]}, {"quantity": "the greatest kinetic energy of any of the slab's atoms, in eV", "methods_and_checks": ["Each value is from one trajectory of a neutral atom into a slab at rest, by Born–Oppenheimer dynamics in VASP in the functional that is named. It hasn't been checked against measurements."], "members": [{"member": "a point 0.1 Å from the highest Si atom", "note": "Its own record lists a doubt.", "r²SCAN": 41.9}, {"member": "a point 0.1 Å from the highest atom, which is N", "note": "Its own record lists a doubt.", "r²SCAN": 40.15}, {"member": "a point 0.1 Å from the middle of the widest gap between the top atoms", "note": "Its own record lists a doubt.", "r²SCAN": 28.77}, {"member": "point 1 of an evenly scattered sequence", "note": "Its own record lists a doubt.", "r²SCAN": 26.92}]}, {"quantity": "the potential energy at the step with the greatest force on the projectile, in eV", "methods_and_checks": ["Single points in VASP on structures from one r²SCAN trajectory for each member, counted from the slab at rest and the projectile far away. All the methods share those structures, and what an impact leaves is partly chance, so their agreement doesn't make a jump between members a trend. No such energy has been checked against a measurement."], "members": [{"member": "a point 0.1 Å from the highest Si atom", "note": "Its own record lists a doubt.", "r²SCAN": 37.43, "r²SCAN+rVV10": 37.29, "PBEsol": 36.53, "RPBE": 38.13}, {"member": "a point 0.1 Å from the highest atom, which is N", "note": "Its own record lists a doubt.", "r²SCAN": 24.48, "r²SCAN+rVV10": 24.33, "PBEsol": 23.49, "RPBE": 24.92}, {"member": "a point 0.1 Å from the middle of the widest gap between the top atoms", "note": "Its own record lists a doubt.", "r²SCAN": 25.2, "r²SCAN+rVV10": 24.98, "PBEsol": 23.69, "RPBE": 25.41}, {"member": "point 1 of an evenly scattered sequence", "note": "Its own record lists a doubt.", "r²SCAN": 34.73, "r²SCAN+rVV10": 34.55, "PBEsol": 33.59, "RPBE": 35.39}], "agreement": {"margin": 0.2, "all methods": {"on_each_member's_sign": {"agree": 4, "disagree": 0}, "on_each_pair's_order": {"agree": 5, "disagree": 0, "too_close_to_tell": 1}}, "r²SCAN+rVV10 against r²SCAN": {"on_each_member's_sign": {"agree": 4, "disagree": 0}, "on_each_pair's_order": {"agree": 6, "disagree": 0}, "mean_difference": -0.173, "mean_absolute_difference_as_percent_of_the_mean_size": 0.6, "mean_absolute_difference_in_changes_between_members_as_percent_of_their_mean_size": 0.6}, "PBEsol against r²SCAN": {"on_each_member's_sign": {"agree": 4, "disagree": 0}, "on_each_pair's_order": {"agree": 5, "disagree": 0, "too_close_to_tell": 1}, "mean_difference": -1.13, "mean_absolute_difference_as_percent_of_the_mean_size": 3.7, "mean_absolute_difference_in_changes_between_members_as_percent_of_their_mean_size": 4.1}, "RPBE against r²SCAN": {"on_each_member's_sign": {"agree": 4, "disagree": 0}, "on_each_pair's_order": {"agree": 6, "disagree": 0}, "mean_difference": 0.503, "mean_absolute_difference_as_percent_of_the_mean_size": 1.6, "mean_absolute_difference_in_changes_between_members_as_percent_of_their_mean_size": 3.5}}}]}